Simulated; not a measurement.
{"title": "H dissolved in Ni₂Al₃, between its sites and at its vacancies", "series": ["H in intermetallic compounds, at vacancies", "H in intermetallic compounds, between the sites", "Light impurities in Ni₂Al₃, at Al vacancies", "Light impurities in Ni₂Al₃, at Ni vacancies", "Light impurities in Ni₂Al₃, between the sites"], "method": "Plane-wave PAW DFT in VASP 6.6.1, in a neutral periodic cell of the ideal crystal, of fixed size, with no spin–orbit coupling. The supercells have no spin, though PBEsol tested the guest's main structures for a moment. The learned potentials PET-MAD-S 1.6 and PET-OMat-S 1.0 proposed structures and shaped the optimiser's steps, and give none of the values. r²SCAN relaxed them with quicker settings: a coarse 2×2×2 k-mesh, a smearing of 0.2 eV, a cutoff of 400 eV, and softer PAW datasets, some with fewer semicore shells. Those also gave the guest's force constants, by central differences with the host held still. Its final energies are single points at 500 eV, with the recommended or harder datasets, on a 5×5×5 mesh in the coarse mesh's density (Harris's energy), extrapolated from a smearing of 0.1 eV to none. For those each structure was given any symmetry that it had within 0.1 Å, and stretched to those datasets' lattice, which was relaxed at 800 eV. r²SCAN+rVV10, PBEsol and RPBE gave single points at those structures on the coarse mesh, stretched to each one's own lattice (for r²SCAN+rVV10 only to first order, by the pressure), and take r²SCAN's correction for the mesh and its force constants. Each relaxed its own gases and elements.", "search": "Each potential relaxed the guest from starts all over the crystal and within 2.8 Å of each vacancy, and shook the lowest forms. Forms with a neighbour of another element in the vacancy, and the guest at that neighbour's site, were also sought. r²SCAN screened the unlike low ones by single points, and relaxed the likeliest. A lower form can be missed, and the guest meets no other defect or guest. Twenty random cases were searched again, harder and from another seed but with the same potentials. They gave no lower interstitial, and one trap that was 0.04 eV lower. ", "definitions": "A solution energy is that of putting one guest atom in the crystal, in the lowest form found, and is positive where that costs energy. It's static unless it has the zero-point energies, of the guest and the gas alone. At a vacancy the guest may take the empty site or lie beside it, and the removed atom joins its own pure element (face-centred cubic Al; face-centred cubic Ni), so those energies are lower in a crystal that is poor in that element, and the sites are not for one equilibrium. A binding energy is that gained when an interstitial guest meets a vacancy that is already there. A solubility is the guests per host atom in equilibrium with 1 bar of each named gas, for an ideal gas and guests that don't meet. Above about −2 it only says how far the guest's activity must fall for the solution to be dilute, and any compound that the guest forms with the host would cap it. Values at a temperature count the guest's own harmonic vibrations and its equivalent places, but not the host's vibrations, expansion, melting or changes of phase, which can be worth a decade or two. A relaxation volume is the defect's swelling of the crystal at a fixed shape: the rise in the cell's pressure times its volume, over the bulk modulus for an even scaling of the perfect crystal. A free crystal's can differ much where the crystal is anisotropic or its atoms shift under pressure, and a small one even in sign. The strain energy is roughly what the even swelling would release, and hasn't been taken off.", "known_errors": "We found no sound measurement for this sort of guest and host, so these values are unchecked. In tests, a still finer mesh moved solution and binding energies by up to 0.07 eV (6%) in eight cases, harder datasets at 600 eV by up to 0.04 eV (1%) in six, and a self-consistent density moved five solution energies by up to 0.03 eV (1%). Seventeen metals' vacancies were within 3% of a second program's. The fine mesh's own correction can be 0.6 eV (20 to 60%), so the other methods, which borrow it, aren't wholly independent. The cell's size wasn't tested. Relaxation volumes come from the coarse mesh, and were up to 12% off for five interstitials, and probably about 20% for copper's vacancy, though one doubtful test gave 50%.", "host": {"name": "Ni₂Al₃", "structure": "Ni₂Al₃ type", "space_group": "P-3m1 (164)", "r²SCAN lattice constants, Å": [4.002, 4.001, 4.866], "r²SCAN bulk modulus, under a uniform stretch with no relaxation, GPa": 145, "supercell": "90 sites, about 12 Å or more from their images", "formation energy, eV per atom": {"r²SCAN": -0.65, "r²SCAN+rVV10": -0.64, "PBEsol": -0.62, "RPBE": -0.6}, "r²SCAN mean Bader charges, e": {"Ni": -2.64, "Al": 1.76}}, "forms": {"as an interstitial": {"solution energy, eV": {"from H₂ gas": {"static": {"r²SCAN": 0.37, "r²SCAN+rVV10": 0.33, "PBEsol": 0.21, "RPBE": 0.5}, "with zero-point energies": {"r²SCAN": 0.43, "r²SCAN+rVV10": 0.4, "PBEsol": 0.28, "RPBE": 0.57}}}, "agreement": "r²SCAN, r²SCAN+rVV10, PBEsol and RPBE put the static solution energy from H₂ gas from 0.21 to 0.50 eV, a spread of 78% of r²SCAN's value.", "log₁₀ of the solubility in this form": {"under H₂": {"100 °C": {"r²SCAN": -8.5, "r²SCAN+rVV10": -8.0, "PBEsol": -6.4, "RPBE": -10.4}, "400 °C": {"r²SCAN": -6.2, "r²SCAN+rVV10": -5.9, "PBEsol": -5.0, "RPBE": -7.2}, "800 °C": {"r²SCAN": -5.1, "r²SCAN+rVV10": -4.9, "PBEsol": -4.4, "RPBE": -5.7}}}, "r²SCAN's lowest form": {"form": "The guest lies 1.53 Å from the nearest site, which is one of Ni.", "guest's nearest atoms' distances, Å": {"Ni": [1.51], "Al": [1.91]}, "guest's Bader charge, e": -0.69, "guest's Bader volume, Å³": 6.2, "quanta of the guest's vibrations, meV": [75, 102, 217], "relaxation volume, Å³": 2.0, "strain energy of the fixed cell, eV": 0.0, "atoms around the guest (x y z from it, Å)": "Ni -0.98 0.57 1.00; Al -1.04 0.60 -1.49; Al 1.07 1.79 0.01; Al -1.01 -1.82 0.01; Al 1.03 -0.59 1.81; Ni 1.00 1.74 -2.43; Ni -1.01 -1.73 -2.43; Ni -1.00 -1.74 2.44; Ni 1.01 1.73 2.44; Ni 3.00 0.58 1.01; Ni 1.00 -2.89 1.01; Al 1.00 -0.58 -3.14; Al 3.01 0.57 -1.43; Al 1.01 -2.89 -1.43; Al 3.00 -1.73 0.01; Al -3.02 1.74 0.00"}}, "at the Al vacancy": {"site": "Al has 2 kinds of site, and its lowest vacancy found is on the Wyckoff site 1a alone, and on the site 2d with the guest, so the binding energy includes that move.", "lone vacancy's formation energy, eV": {"r²SCAN": 3.21, "r²SCAN+rVV10": 3.28, "PBEsol": 3.15, "RPBE": 2.75}, "solution energy, with the making of the vacancy, eV": {"from H₂ gas": {"static": {"r²SCAN": 2.78, "r²SCAN+rVV10": 2.81, "PBEsol": 2.57, "RPBE": 2.6}, "with zero-point energies": {"r²SCAN": 2.8, "r²SCAN+rVV10": 2.82, "PBEsol": 2.59, "RPBE": 2.62}}}, "binding energy, eV": {"static": {"r²SCAN": 0.8, "r²SCAN+rVV10": 0.81, "PBEsol": 0.79, "RPBE": 0.65}, "with zero-point energies": {"r²SCAN": 0.85, "r²SCAN+rVV10": 0.85, "PBEsol": 0.83, "RPBE": 0.69}}, "agreement": "r²SCAN, r²SCAN+rVV10, PBEsol and RPBE put the static binding energy from 0.65 to 0.81 eV, a spread of 20% of r²SCAN's value.", "log₁₀ of the vacancies per host atom that would trap half of the guests": {"100 °C": {"r²SCAN": -12.4, "r²SCAN+rVV10": -12.5, "PBEsol": -12.2, "RPBE": -10.3}, "400 °C": {"r²SCAN": -7.5, "r²SCAN+rVV10": -7.5, "PBEsol": -7.4, "RPBE": -6.3}, "800 °C": {"r²SCAN": -5.2, "r²SCAN+rVV10": -5.2, "PBEsol": -5.1, "RPBE": -4.5}}, "in r²SCAN": {"form": "The guest lies 1.06 Å from the nearest site, which is one of Al. Site with no atom of its own within 0.7 Å: Al (1.1 Å from the guest).", "guest's nearest atoms' distances, Å": {"Ni": [1.5]}, "guest's Bader charge, e": -0.37, "guest's Bader volume, Å³": 6.8, "quanta of the guest's vibrations, meV": [38, 38, 232], "relaxation volume, Å³": -2.6, "strain energy of the fixed cell, eV": 0.0, "atoms around the guest (x y z from it, Å)": "Ni 0.00 -0.24 1.49; Al -1.91 0.86 0.37; Al 1.91 0.86 0.37; Al 0.00 -2.45 0.37; Al 0.00 2.09 2.19; Ni -2.06 0.95 -2.05; Ni 2.06 0.95 -2.05; Al 2.01 -1.40 2.16; Al -2.01 -1.40 2.16; Ni 0.00 -2.62 -2.05; Al 0.00 2.03 -2.65; Ni 0.00 -0.24 -3.43"}}, "at the Ni vacancy": {"lone vacancy's formation energy, eV": {"r²SCAN": 2.14, "r²SCAN+rVV10": 2.15, "PBEsol": 2.06, "RPBE": 1.93}, "solution energy, with the making of the vacancy, eV": {"from H₂ gas": {"static": {"r²SCAN": 2.2, "r²SCAN+rVV10": 2.18, "PBEsol": 2.05, "RPBE": 2.16}, "with zero-point energies": {"r²SCAN": 2.21, "r²SCAN+rVV10": 2.19, "PBEsol": 2.07, "RPBE": 2.18}}}, "binding energy, eV": {"static": {"r²SCAN": 0.32, "r²SCAN+rVV10": 0.31, "PBEsol": 0.22, "RPBE": 0.28}, "with zero-point energies": {"r²SCAN": 0.36, "r²SCAN+rVV10": 0.36, "PBEsol": 0.26, "RPBE": 0.32}}, "agreement": "r²SCAN, r²SCAN+rVV10, PBEsol and RPBE put the static binding energy from 0.22 to 0.32 eV, a spread of 31% of r²SCAN's value.", "log₁₀ of the vacancies per host atom that would trap half of the guests": {"100 °C": {"r²SCAN": -5.4, "r²SCAN+rVV10": -5.3, "PBEsol": -4.1, "RPBE": -4.9}, "400 °C": {"r²SCAN": -3.3, "r²SCAN+rVV10": -3.3, "PBEsol": -2.6, "RPBE": -3.0}, "800 °C": {"r²SCAN": -2.4, "r²SCAN+rVV10": -2.3, "PBEsol": -1.9, "RPBE": -2.2}}, "in r²SCAN": {"form": "The guest lies 1.01 Å from the nearest site, which is one of Ni. Site with no atom of its own within 0.7 Å: Ni (1.0 Å from the guest).", "guest's nearest atoms' distances, Å": {"Al": [1.71, 1.89]}, "guest's Bader charge, e": -0.88, "guest's Bader volume, Å³": 9.1, "quanta of the guest's vibrations, meV": [37, 97, 170], "relaxation volume, Å³": -0.2, "strain energy of the fixed cell, eV": 0.0, "atoms around the guest (x y z from it, Å)": "Al 0.45 0.14 1.64; Al -1.58 -1.03 0.12; Al -1.51 1.28 -1.69; Al 0.46 2.56 0.11; Al 0.46 -2.15 -1.70; Al 2.57 -1.08 0.11; Ni -1.57 -1.04 -2.33; Ni -1.55 -1.02 2.56; Al 2.44 1.28 -1.67; Al 0.46 0.14 -3.24; Ni 0.46 2.47 -2.31"}}}, "run_times": ["a perfect crystal, relaxed in r²SCAN in VASP, 4 runs (1 to 5 atoms): 50 to 690 s each on 32 vCPUs (AMD EPYC).", "a perfect crystal, relaxed in PBEsol in VASP, 3 runs (1 to 5 atoms): 27 to 239 s each on 32 vCPUs (AMD EPYC, Intel Xeon).", "a perfect crystal, relaxed in RPBE in VASP, 3 runs (1 to 5 atoms): 27 to 380 s each on 32 vCPUs (AMD EPYC).", "a perfect crystal, relaxed in r²SCAN+rVV10 in VASP, 3 runs (1 to 5 atoms): 52 to 560 s each on 32 vCPUs (AMD EPYC, Intel Xeon).", "a reference gas, relaxed in r²SCAN in VASP, with its vibrations (2 atoms): 197 s on 16 vCPUs (AMD EPYC).", "a reference gas, relaxed in PBEsol in VASP, with its vibrations (2 atoms): 195 s on 16 vCPUs (AMD EPYC).", "a reference gas, relaxed in RPBE in VASP, with its vibrations (2 atoms): 90 s on 16 vCPUs (AMD EPYC).", "a reference gas, relaxed in r²SCAN+rVV10 in VASP, with its vibrations (2 atoms): 550 s on 16 vCPUs (AMD EPYC).", "single points in r²SCAN and r²SCAN+rVV10 in VASP, with Bader charges by critic2, and r²SCAN's levels on the fine mesh, 10 runs (89 to 91 atoms): 1,554 to 4,119 s each on 32 vCPUs (AMD EPYC, Intel Xeon).", "a PBEsol single point in VASP, on the coarse mesh, 10 runs (89 to 91 atoms): 254 to 749 s each on 16 vCPUs (AMD EPYC, Intel Xeon).", "a RPBE single point in VASP, on the coarse mesh, 10 runs (89 to 91 atoms): 296 to 821 s each on 16 vCPUs (AMD EPYC, Intel Xeon).", "a search for forms and paths with the learned potential PET-MAD-S 1.6, which only proposes structures (91 atoms): 614 s on 8 vCPUs (AMD EPYC).", "a search for forms and paths with the learned potential PET-OMat-S 1.0, which only proposes structures (91 atoms): 532 s on 8 vCPUs (AMD EPYC).", "the choice of the next runs, with any further paths from the learned potential PET-MAD-S 1.6, 4 runs: 2 to 3 s each on 4 vCPUs (AMD EPYC).", "a r²SCAN single point in VASP, to screen a proposed structure, 36 runs (89 to 91 atoms): 323 to 1,294 s each on 16 vCPUs (AMD EPYC, Intel Xeon).", "a r²SCAN relaxation in VASP, with the guest's force constants, 8 runs (90 to 91 atoms): 674 to 1,272 s each on 32 vCPUs (AMD EPYC, Intel Xeon).", "a r²SCAN search for a saddle in VASP, with the guest's force constants and a descent to its ends, 4 runs (91 atoms): 1,053 to 1,927 s each on 32 vCPUs (AMD EPYC, Intel Xeon).", "PBEsol single points in VASP, with and without spin, 4 runs (90 to 91 atoms): 830 to 1,294 s each on 16 vCPUs (AMD EPYC, Intel Xeon).", "a search for single sites' forms with the learned potential PET-MAD-S 1.6, which only proposes structures, 2 runs (89 atoms): 272 to 618 s each on 4 vCPUs (AMD EPYC).", "a search for single sites' forms with the learned potential PET-OMat-S 1.0, which only proposes structures, 2 runs (89 atoms): 242 to 351 s each on 4 vCPUs (AMD EPYC).", "a r²SCAN relaxation in VASP, 5 runs (89 atoms): 475 to 718 s each on 32 vCPUs (AMD EPYC, Intel Xeon).", "a search for the guest's forms at a vacancy with the learned potential PET-MAD-S 1.6, which only proposes structures, 4 runs (90 atoms): 162 to 525 s each on 8 vCPUs (AMD EPYC).", "a search for the guest's forms at a vacancy with the learned potential PET-OMat-S 1.0, which only proposes structures, 2 runs (90 atoms): 111 to 165 s each on 8 vCPUs (AMD EPYC)."]}